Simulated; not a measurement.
{"material": "P6₃mc ZnO(11-20) on Pa-3 FeS₂(100)", "family": "junctions of semiconductors and insulators", "design": {"substrate": "FeS2", "film": "ZnO", "fit": 1}, "method": "One abrupt interface between two stoichiometric slabs in vacuum, at 0 K, with the film strained to the substrate. Indices are on the axes of each space group's standard setting. Each crystal was relaxed beforehand in r²SCAN+rVV10 in VASP. The learned potential PET-MAD ranked its faces and endings, and with D3 chose the arrangement, and but for magnetic metals and some other magnets set the film's thinning and inner displacements and each slab's far face, which DFT holds as they are. r²SCAN+rVV10 in our DFT code (PAW, 480 eV, dipole correction) relaxed up to 6 Å on each side of the interface, and the same atoms of each slab alone, for up to three pairs of endings. The values are those of the pair with the highest work of separation less the cost of its two cuts, which is the potential's less what the bare slabs gain in DFT. Band edges are those of the unstrained bulk crystals in HSE06, plus any spin–orbit shift from r²SCAN in VASP, lined up by the atoms' potentials in each slab's middle, and followed to the interface along any field there.", "check_against_measurements": {"summary": "The valence offsets were compared with published measurements on 103 pairs, whatever face was measured, and the conduction offsets on 40, many of them derived from measured gaps. They were 0.91 and 0.93 eV off (root mean square). Half of the valence offsets were within 0.38 eV, but 19 missed by over 1 eV, and the worst by 3.9 eV. Sorted afterwards, those with a face that is said to be made neutral by a partly filled plane, or with a warning of a field, did no better than predicting no change, and those with a gap of over 6 eV were about 1.2 eV off. The work and the dipole are unchecked. About a fifth of the library was added after this comparison: most of its magnets, ordered alloys and semimetals, every crystal of over 24 atoms, and those with Pr, Nd or a noble gas.", "properties": {"valence offset": {"bar": "missed, with a mean error in a change of 0.92 eV, against a bar of 0.35 and 1.76 for predicting no change", "least_change_taken_as_resolved": "0.95 eV"}, "conduction offset": {"bar": "missed, with a mean error in a change of 0.70 eV, against a bar of 0.35 and 1.42 for predicting no change", "least_change_taken_as_resolved": "0.95 eV"}}}, "warnings": ["Nothing tests how far the two crystals would react in time, or whether this interface could be grown. Other faces, endings or oxygen contents can give very different values."], "substrate": {"formula": "FeS2", "space_group": "Pa-3", "lattice_lengths_A": [5.389, 5.389, 5.389], "face": "(100)", "cells_in_the_ending": 1, "outer_planes_before_relaxing": "S₂, Fe₂ at 0.6 Å, S₂ at 1.2 Å, S₂ at 2.7 Å", "on_the_relaxed_bare_face": "each element's outermost atom lies at a depth of 0.0 Å for S and 0.7 Å for Fe", "hse06_gap_eV": 2.24, "r2scan_rvv10_gap_without_spin_orbit_coupling_eV": 0.92, "spin_orbit_coupling_included": false, "bare_ionisation_energy_eV": 6.45, "bare_electron_affinity_eV": 4.21}, "film": {"formula": "ZnO", "space_group": "P6_3mc", "lattice_lengths_A": [3.232, 3.232, 5.202], "face": "(11-20)", "cells_in_the_ending": 1, "outer_planes_before_relaxing": "Zn₂O₂, Zn₂O₂ at 1.6 Å", "on_the_relaxed_bare_face": "each element's outermost atom lies at a depth of 0.0 Å for O and 0.2 Å for Zn", "note": "The lattice lengths are the unstrained crystal's, and the bare levels the strained film's.", "hse06_gap_eV": 2.52, "r2scan_rvv10_gap_without_spin_orbit_coupling_eV": 1.19, "spin_orbit_coupling_included": true, "bare_ionisation_energy_eV": 7.16, "bare_electron_affinity_eV": 4.64}, "fit": "1 cell of ZnO(11-20) on 1 of FeS₂(100), with [1-100] along [010], in 29.0 Å² and 110 atoms; the film is strained by +3.6% and −3.7% in the plane and +0.4% along its normal", "values": {"valence_offset_eV": -0.87, "conduction_offset_eV": -0.58, "work_of_separation_J_per_m2": 1.9, "shortest_distance_across_A": 2.16, "interface_dipole_eV": -0.15, "alignment": "staggered (type II), with the lower conduction edge in ZnO and the higher valence edge in FeS₂"}, "standard_errors": {}, "definitions": {"valence_offset_eV": "The film's valence edge less the substrate's.", "conduction_offset_eV": "The film's conduction edge less the substrate's.", "work_of_separation_J_per_m2": "The energy to part the interface into two relaxed slabs, with the film still strained.", "shortest_distance_across_A": "The shortest distance between an atom of the substrate and one of the film.", "interface_dipole_eV": "How far joining raises the film's levels against the substrate's, from where a common vacuum level puts them."}, "search": ["the learned potential PET-MAD, with D3's dispersion, relaxed 30 placings, and has a work of separation of 1.79 J/m² for this one", "FeS₂ ends, before relaxing and in one cell of its face, in S₂, Fe₂ at 0.6 Å, S₂ at 1.2 Å, S₂ at 2.7 Å", "ZnO ends, before relaxing and in one cell of its face, in Zn₂O₂, Zn₂O₂ at 1.6 Å"], "other_endings": [], "bonding": "shortest distance across 2.16 Å (O–Fe, the film's atom first); contacts within 1.17 times their covalent radii and 0.7 Å of both atoms' shortest: O–Fe 6.9 per nm² at 2.16 Å, Zn–S 6.9 per nm² at 2.34 Å", "structure": {"cell_A": [[5.389, 0.0, 0.0], [0.0, 5.389, 0.0], [0.0, 0.0, 60.48]], "symbols": "S S Fe Fe S S S S Fe Fe S S S S Fe Fe S S S S Fe Fe S S S S Fe Fe S S S S Fe Fe S S S S Fe Fe S S S S Fe Fe S S S S Fe Fe S S Zn Zn O O Zn Zn O O Zn Zn O O Zn Zn O O Zn Zn O O Zn Zn O O Zn Zn O O Zn Zn O O Zn Zn O O Zn Zn O O Zn Zn O O Zn Zn O O Zn Zn O O Zn Zn O O", "substrate_atoms": 54, "positions_from_the_learned_potential_A": [[3.34, 4.75, 7.6], [4.74, 2.06, 7.59], [5.34, 0.07, 8.31], [2.74, 2.76, 8.31], [2.06, 0.66, 8.73], [0.63, 3.36, 8.73], [3.32, 3.32, 10.26], [4.77, 0.63, 10.26], [5.38, 2.69, 10.88], [2.7, 5.38, 10.88], [2.07, 2.06, 11.49], [0.63, 4.76, 11.49], [3.31, 4.77, 12.94], [4.77, 2.08, 12.94], [0.0, 0.0, 13.56], [2.69, 2.69, 13.56], [2.08, 0.62, 14.17], [0.62, 3.31, 14.17], [3.31, 3.31, 15.63], [4.77, 0.62, 15.63], [0.0, 2.69, 16.25], [2.69, 0.0, 16.25], [2.08, 2.08, 16.87], [0.62, 4.77, 16.87], [3.31, 4.77, 18.33], [4.77, 2.08, 18.33], [0.0, 0.0, 18.94], [2.69, 2.69, 18.94], [2.08, 0.62, 19.56], [0.62, 3.31, 19.56], [3.31, 3.31, 21.02], [4.77, 0.62, 21.02], [0.0, 2.69, 21.64], [2.69, 0.0, 21.64], [2.08, 2.08, 22.26], [0.62, 4.77, 22.26], [3.31, 4.77, 23.71], [4.77, 2.08, 23.71], [0.0, 0.0, 24.33], [2.69, 2.69, 24.33], [2.08, 0.62, 24.95], [0.62, 3.31, 24.95], [3.31, 3.32, 26.4], [4.77, 0.62, 26.4], [5.38, 2.69, 27.01], [2.7, 5.39, 27.01], [2.08, 2.08, 27.64], [0.61, 4.78, 27.65], [3.32, 4.75, 29.08], [4.76, 2.06, 29.08], [0.02, 5.36, 29.69], [2.68, 2.66, 29.69], [2.06, 0.62, 30.24], [0.63, 3.31, 30.24], [2.02, 2.18, 52.65], [0.67, 4.88, 52.65], [2.3, 0.37, 52.89], [0.39, 3.06, 52.89], [4.9, 2.35, 51.31], [3.18, 5.04, 51.31], [5.0, 0.37, 51.27], [3.08, 3.06, 51.27], [2.24, 2.34, 49.63], [0.45, 5.03, 49.63], [2.29, 0.36, 49.66], [0.41, 3.05, 49.66], [4.95, 2.35, 48.03], [3.13, 5.05, 48.03], [4.97, 0.37, 48.03], [3.12, 3.06, 48.03], [2.26, 2.35, 46.41], [0.43, 5.05, 46.41], [2.27, 0.37, 46.41], [0.42, 3.06, 46.41], [4.95, 2.35, 44.79], [3.13, 5.05, 44.79], [4.97, 0.37, 44.79], [3.12, 3.06, 44.79], [2.26, 2.35, 43.16], [0.43, 5.05, 43.16], [2.27, 0.37, 43.16], [0.42, 3.06, 43.16], [4.95, 2.35, 41.54], [3.13, 5.05, 41.54], [4.97, 0.37, 41.54], [3.12, 3.06, 41.54], [2.26, 2.35, 39.92], [0.43, 5.05, 39.92], [2.27, 0.37, 39.92], [0.42, 3.06, 39.92], [4.95, 2.35, 38.29], [3.13, 5.05, 38.29], [4.97, 0.37, 38.29], [3.12, 3.06, 38.29], [2.26, 2.35, 36.68], [0.43, 5.05, 36.68], [2.26, 0.38, 36.68], [0.43, 3.07, 36.68], [4.94, 2.32, 35.11], [3.14, 5.01, 35.11], [4.96, 0.35, 35.03], [3.12, 3.04, 35.02], [2.25, 2.33, 33.39], [0.44, 5.03, 33.39], [2.26, 0.36, 33.51], [0.43, 3.06, 33.5], [4.89, 2.25, 32.01], [3.19, 4.95, 32.01], [4.95, 0.34, 31.74], [3.13, 3.04, 31.73]], "relaxed_positions_A": [[3.34, 4.75, 7.6], [4.74, 2.06, 7.59], [5.34, 0.07, 8.31], [2.74, 2.76, 8.31], [2.06, 0.66, 8.73], [0.63, 3.36, 8.73], [3.32, 3.32, 10.26], [4.77, 0.63, 10.26], [5.38, 2.69, 10.88], [2.7, 5.38, 10.88], [2.07, 2.06, 11.49], [0.63, 4.76, 11.49], [3.31, 4.77, 12.94], [4.77, 2.08, 12.94], [0.0, 0.0, 13.56], [2.69, 2.69, 13.56], [2.08, 0.62, 14.17], [0.62, 3.31, 14.17], [3.31, 3.31, 15.63], [4.77, 0.62, 15.63], [0.0, 2.69, 16.25], [2.69, 0.0, 16.25], [2.08, 2.08, 16.87], [0.62, 4.77, 16.87], [3.31, 4.77, 18.33], [4.77, 2.08, 18.33], [0.0, 0.0, 18.94], [2.69, 2.69, 18.94], [2.08, 0.62, 19.56], [0.62, 3.31, 19.56], [3.31, 3.31, 21.02], [4.77, 0.62, 21.02], [0.0, 2.69, 21.64], [2.69, 0.0, 21.64], [2.08, 2.08, 22.26], [0.62, 4.77, 22.26], [3.31, 4.77, 23.71], [4.77, 2.08, 23.71], [0.0, 0.0, 24.33], [2.69, 2.69, 24.33], [2.08, 0.62, 24.95], [0.62, 3.31, 24.95], [3.32, 3.31, 26.4], [4.77, 0.62, 26.4], [5.38, 2.69, 27.02], [2.7, 5.38, 27.02], [2.08, 2.08, 27.65], [0.61, 4.77, 27.65], [3.32, 4.74, 29.1], [4.76, 2.05, 29.1], [0.01, 5.35, 29.71], [2.68, 2.66, 29.71], [2.05, 0.63, 30.27], [0.64, 3.33, 30.27], [2.02, 2.16, 52.69], [0.67, 4.86, 52.69], [2.3, 0.35, 52.93], [0.39, 3.04, 52.93], [4.9, 2.32, 51.35], [3.18, 5.01, 51.35], [5.0, 0.35, 51.31], [3.08, 3.04, 51.31], [2.24, 2.32, 49.67], [0.45, 5.01, 49.67], [2.29, 0.34, 49.7], [0.4, 3.03, 49.7], [4.95, 2.33, 48.08], [3.12, 5.02, 48.07], [4.96, 0.35, 48.07], [3.12, 3.04, 48.08], [2.26, 2.33, 46.45], [0.43, 5.02, 46.45], [2.27, 0.35, 46.45], [0.42, 3.04, 46.45], [4.95, 2.33, 44.83], [3.12, 5.02, 44.83], [4.96, 0.35, 44.83], [3.12, 3.04, 44.83], [2.26, 2.33, 43.21], [0.43, 5.02, 43.21], [2.27, 0.35, 43.21], [0.42, 3.04, 43.21], [4.95, 2.33, 41.58], [3.12, 5.02, 41.58], [4.96, 0.35, 41.58], [3.12, 3.04, 41.58], [2.26, 2.33, 39.96], [0.43, 5.02, 39.96], [2.27, 0.35, 39.96], [0.42, 3.04, 39.96], [4.95, 2.33, 38.34], [3.12, 5.02, 38.34], [4.96, 0.35, 38.34], [3.12, 3.04, 38.34], [2.26, 2.34, 36.71], [0.43, 5.03, 36.71], [2.26, 0.36, 36.73], [0.43, 3.05, 36.73], [4.95, 2.32, 35.15], [3.14, 5.01, 35.15], [4.97, 0.34, 35.07], [3.12, 3.04, 35.07], [2.26, 2.34, 33.42], [0.43, 5.04, 33.42], [2.26, 0.37, 33.56], [0.44, 3.07, 33.56], [4.91, 2.29, 32.04], [3.18, 4.98, 32.04], [4.94, 0.36, 31.78], [3.14, 3.06, 31.78]], "largest_force_eV_per_A": 0.064}, "run_times": ["structure search with the learned potential PET-MAD and D3 (110 atoms): 219 s on 16 vCPUs (AMD EPYC).", "r²SCAN+rVV10 potentials and edges of a bulk crystal in our DFT code, 2 runs (4 to 12 atoms): 4 to 13 s each on 16 vCPUs (AMD EPYC).", "HSE06 band edges of a bulk crystal in our DFT code, 2 runs (4 to 12 atoms): 9 to 13 s each on 16 vCPUs (AMD EPYC, Intel Xeon).", "r²SCAN+rVV10 relaxation of a slab in our DFT code, 3 runs (54 to 110 atoms): 22 to 346 s each on 16 vCPUs (AMD EPYC).", "r²SCAN+rVV10 single point of a slab in our DFT code, 3 runs (54 to 110 atoms): 18 to 95 s each on 16 vCPUs (AMD EPYC)."]}